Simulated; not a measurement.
{"series": "Pairs of Ga on a site of In with a defect between the sites in bixbyite In2O3, at the charge +1", "what_changes": "the partner", "about": "These values are gathered from the members' own records, and the series may have further members that aren't given here. A pair of members is compared in the methods that have both. The methods disagree on it if two put it in opposite orders, each by more than any stated margin, and it's otherwise too close to tell if one is within that margin. Signs are counted likewise. A percentage is null where the mean size is within the margin. Agreement between methods doesn't show that they're right.", "quantities": [{"quantity": "the relaxation volume with the Fermi level tied to the conduction band's edge, in Å³", "methods_and_checks": ["Plane-wave PAW DFT, from supercells' stresses, with each method on its own lattice. Against measurements, and as a share of their mean size, HSE06 missed the volumes of 12 dopants in Si, Ge, GaAs and diamond by 20% on average, the pressure shifts of 16 levels in Si, Ge, GaAs and InP by 19%, and the traceless dipoles of 6 defects in Si and diamond by 26%, with every clear sign right. Most of those levels' shifts are largely the band's own. No other host was checked, and so no oxide or nitride."], "members": [{"member": "an interstitial H", "HSE06": 1.8, "DD-r²SCAN": 1.4, "r²SCAN": 1.3}, {"member": "an interstitial O", "HSE06": 7.5, "DD-r²SCAN": 6.8, "r²SCAN": 6.5}], "agreement": {"margin": 0.7, "all methods": {"on_each_member's_sign": {"agree": 2, "disagree": 0}, "on_each_pair's_order": {"agree": 1, "disagree": 0}}, "DD-r²SCAN against HSE06": {"on_each_member's_sign": {"agree": 2, "disagree": 0}, "on_each_pair's_order": {"agree": 1, "disagree": 0}, "mean_difference": -0.55, "mean_absolute_difference_as_percent_of_the_mean_size": 11.8, "mean_absolute_difference_in_changes_between_members_as_percent_of_their_mean_size": 5.3}, "r²SCAN against HSE06": {"on_each_member's_sign": {"agree": 2, "disagree": 0}, "on_each_pair's_order": {"agree": 1, "disagree": 0}, "mean_difference": -0.75, "mean_absolute_difference_as_percent_of_the_mean_size": 16.1, "mean_absolute_difference_in_changes_between_members_as_percent_of_their_mean_size": 8.8}}}]}